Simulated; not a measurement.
{"material": "R-3m Ti₈C₅(0001) on P2₁/c Ca₃WO₆(001)", "family": "metals on semiconductors and insulators", "design": {"substrate": "Ca3WO6", "film": "Ti8C5", "fit": 1}, "method": "One abrupt interface between two stoichiometric slabs in vacuum, at 0 K, with the film strained to the substrate. Indices are on the axes of each space group's standard setting. Each crystal was relaxed beforehand in r²SCAN+rVV10 in VASP. The learned potential PET-MAD ranked its faces and endings, and with D3 chose the arrangement, and but for magnetic metals and some other magnets set the film's thinning and inner displacements and each slab's far face, which DFT holds as they are. r²SCAN+rVV10 in our DFT code (PAW, 480 eV, dipole correction) relaxed up to 6 Å on each side of the interface, and the same atoms of each slab alone, for up to three pairs of endings. The values are those of the pair with the highest work of separation less the cost of its two cuts, which is the potential's less what the bare slabs gain in DFT. Band edges are those of the unstrained bulk crystals in HSE06, plus any spin–orbit shift from r²SCAN in VASP, lined up by the atoms' potentials in each slab's middle, and followed to the interface along any field there.", "check_against_measurements": {"summary": "The barriers were compared with published measurements on 249 pairs, whatever face was measured and with a pair's two barriers related by its measured gap, and were 0.45 eV off for electrons and 0.53 for holes (root mean square), with the largest misses on wide gaps. Their differences between two substrates under one metal beat predicting none, though for electrons only narrowly without the gaps of over 5 eV, but those between two metals on one substrate didn't: they were 0.44 eV off against 0.38, though 70% of those measured at 0.2 eV or more had the right sign. The works were compared with those of 62 pairs, mostly from liquid drops on ceramics or glass and then raised by 28% (the median by which the solid metals' calculated surface energies exceed their liquids' measured surface tensions), and were 0.76 J/m² too high on average, most of all on nitrides, SiC and diamond, and their differences were worse than predicting none (1.04 against 0.54 J/m²). The dipole is unchecked. Where two metals' barriers were calculated to differ by 0.65 eV or more, the measured difference was typically a third of that, so a ranking of metals is the calculation's, and may not hold in real contacts. The 25 electron barriers that were calculated at 0.6 eV or less, with 1.5 eV or more for holes, were 0.5 eV too low on average. About a fifth of the library was added after this comparison: most of its magnets, ordered alloys and semimetals, every crystal of over 24 atoms, and those with Pr, Nd or a noble gas. Eleven electron barriers with those metals, seven of them Cr's, were then 0.77 eV off, or 0.43 without Cr on BN, which was 2.2 eV too low. Three more were stopped unfinished.", "properties": {"electron barrier": {"bar": "missed, with an error in a change of substrate of 0.63 eV, against a bar of 0.40 and 1.31 for predicting no change", "least_change_taken_as_resolved": "0.65 eV"}, "hole barrier": {"bar": "missed, with an error in a change of substrate of 0.80 eV, against a bar of 0.40 and 1.71 for predicting no change", "least_change_taken_as_resolved": "0.8 eV"}}, "failed": {"a barrier's change between two metals on one substrate": "an error of 0.44 eV, against a bar of 0.40 and 0.38 for predicting no change", "work of separation": "an error in a change of 1.04 J/m², against a bar of 0.45 and 0.54 for predicting no change"}}, "known_limit": "Against measurements of liquid metals on crystals with a gap, this method's works of separation did worse than predicting no change. They are those of ideal, clean faces, and can be many times the measured ones, above all on diamond, SiC and nitrides.", "warnings": ["Nothing tests how far the two crystals would react in time, or whether this interface could be grown. Other faces, endings or oxygen contents can give very different values."], "caution": "Some of these results are doubtful; see the notes after them.", "substrate": {"formula": "Ca3WO6", "space_group": "P2_1/c", "lattice_lengths_A": [5.518, 5.811, 9.664], "face": "(001)", "cells_in_the_ending": 1, "outer_planes_before_relaxing": "O₂, CaW at 0.6 Å, O₂ at 1.1 Å, Ca₂O at 2.5 Å", "on_the_relaxed_bare_face": "each element's outermost atom lies at a depth of 0.0 Å for O, 0.6 Å for Ca and 1.0 Å for W", "hse06_gap_eV": 4.62, "r2scan_rvv10_gap_without_spin_orbit_coupling_eV": 3.63, "spin_orbit_coupling_included": true, "bare_ionisation_energy_eV": 6.99, "bare_electron_affinity_eV": 2.37}, "film": {"formula": "Ti8C5", "space_group": "R-3m", "lattice_lengths_A": [6.117, 6.117, 14.826], "face": "(0001)", "cells_in_the_ending": 1, "outer_planes_before_relaxing": "C, Ti₄ at 1.3 Å, C₄ at 2.5 Å", "on_the_relaxed_bare_face": "each element's outermost atom lies at a depth of 0.0 Å for C and 1.1 Å for Ti", "note": "The lattice lengths are the unstrained crystal's, and the bare levels the strained film's.", "bare_work_function_eV": 4.99}, "fit": "2 cells of Ti₈C₅(0001) on 2 of Ca₃WO₆(001), with [11-20] along [010], in 64.1 Å² and 178 atoms; the film is strained by +4.2% and −5.0% in the plane and +0.2% along its normal", "values": {"electron_barrier_eV": 0.21, "hole_barrier_eV": 4.41, "work_of_separation_J_per_m2": 3.08, "shortest_distance_across_A": 1.94, "interface_dipole_eV": 2.41}, "standard_errors": {"electron_barrier_eV": 0.2, "hole_barrier_eV": 0.2, "interface_dipole_eV": 0.2}, "definitions": {"electron_barrier_eV": "The substrate's conduction edge less the Fermi level.", "hole_barrier_eV": "The Fermi level less the substrate's valence edge.", "work_of_separation_J_per_m2": "The energy to part the interface into two relaxed slabs, with the film still strained.", "shortest_distance_across_A": "The shortest distance between an atom of the substrate and one of the film.", "interface_dipole_eV": "How far joining raises the film's levels against the substrate's, from where a common vacuum level puts them.", "standard_errors": "Rough allowances for tied endings, a field in a slab, charge in r²SCAN's bands or a semimetal's gap on the k-mesh. They aren't statistical, and leave out the method's own error."}, "search": ["the learned potential PET-MAD, with D3's dispersion, relaxed 64 placings of 4 pairs of endings, and has a work of separation of 3.37 J/m² for this one", "Ca₃WO₆ ends, before relaxing and in one cell of its face, in O₂, CaW at 0.6 Å, O₂ at 1.1 Å, Ca₂O at 2.5 Å", "Ti₈C₅ ends, before relaxing and in one cell of its face, in C, Ti₄ at 1.3 Å, C₄ at 2.5 Å"], "other_endings": ["in the same DFT with Ti₈C₅ ending in Ti₄, C₄ at 1.2 Å, Ti₄ at 2.3 Å, which ranks 0.50 J/m² behind: electron barrier 0.21 eV, hole barrier 4.40 eV, dipole +2.21 eV and work of separation 2.59 J/m², with a bare work function of 4.79 eV for Ti₈C₅ and Ti–O nearest across (its joined cell's furthest atom, of Ca, moved 0.81 Å; less sure, for charge in r²SCAN's own bands)", "in the same DFT with Ca₃WO₆ ending in Ca₂O, O at 0.4 Å, O₂ at 1.7 Å, CaW at 2.2 Å, which ranks 0.81 J/m² behind: electron barrier 0.21 eV, hole barrier 4.41 eV, dipole +3.27 eV and work of separation 2.27 J/m², with a bare ionisation energy of 6.13 eV for Ca₃WO₆ and Ti–O nearest across (its joined cell's furthest atom, of O, moved 2.02 Å; less sure, for charge in r²SCAN's own bands, a rearranged joined cell and the start of a reaction or of mixing)"], "bonding": "shortest distance across 1.94 Å (C–W, the film's atom first); contacts within 1.17 times their covalent radii and 0.7 Å of both atoms' shortest: C–W 3.1 per nm² at 1.94–2.01 Å, Ti–O 18.7 per nm² at 2.02–2.23 Å, C–Ca 3.1 per nm² at 2.50–2.60 Å, Ti–W 1.6 per nm² at 2.71 Å", "structure": {"cell_A": [[0.0, 5.811, 0.0], [-11.036, 0.0, 0.0], [0.0, 0.0, 48.0]], "symbols": "O Ca Ca O O O Ca W O O O Ca Ca O O O Ca W O O O Ca Ca O O O Ca W O O O Ca Ca O O O Ca W O O O Ca Ca O O O Ca W O O O Ca Ca O O O Ca W O O O Ca Ca O O O Ca W O O O Ca Ca O O O Ca W O O O Ca Ca O O O Ca W O O O Ca Ca O O O Ca W O O Ti Ti Ti Ti C C C C Ti Ti Ti Ti C Ti Ti Ti Ti C C C C Ti Ti Ti Ti C Ti Ti Ti Ti C C C C Ti Ti Ti Ti C Ti Ti Ti Ti C C C C Ti Ti Ti Ti C Ti Ti Ti Ti C C C C Ti Ti Ti Ti C Ti Ti Ti Ti C C C C Ti Ti Ti Ti C", "substrate_atoms": 100, "positions_from_the_learned_potential_A": [[-4.85, 5.48, 7.42], [-2.84, 0.31, 7.77], [-5.27, 3.37, 7.79], [-3.13, 2.6, 7.75], [-1.75, 4.55, 9.04], [-0.96, 1.98, 9.22], [-5.44, 0.02, 9.55], [-2.59, 2.91, 9.55], [-4.22, 3.88, 9.93], [-3.49, 1.23, 10.03], [-2.04, 3.2, 11.38], [-5.34, 2.56, 11.5], [-2.76, 5.46, 11.6], [-0.55, 0.32, 11.76], [-4.52, 4.21, 12.98], [-3.87, 1.02, 13.14], [-2.69, 2.91, 13.54], [-5.44, 0.0, 13.54], [-1.5, 4.8, 13.95], [-0.85, 1.6, 14.11], [-4.82, 5.5, 15.34], [-2.61, 0.35, 15.49], [-0.03, 3.25, 15.58], [-3.34, 2.59, 15.73], [-1.79, 4.51, 16.96], [-1.14, 1.89, 17.12], [-5.47, 0.0, 17.53], [-2.71, 2.91, 17.53], [-4.28, 3.92, 17.93], [-3.63, 1.3, 18.09], [-2.08, 3.22, 19.32], [-5.39, 2.56, 19.47], [-2.81, 5.46, 19.57], [-0.6, 0.31, 19.72], [-4.57, 4.21, 20.94], [-3.97, 1.03, 21.3], [-2.68, 2.87, 21.43], [-5.57, 5.74, 21.5], [-1.59, 4.84, 21.9], [-0.75, 1.75, 21.79], [-5.0, 5.24, 23.33], [-2.87, 0.18, 23.45], [-0.19, 3.4, 23.36], [-4.13, 1.84, 24.73], [-2.12, 4.34, 25.06], [-1.63, 1.88, 24.22], [-5.66, 0.09, 25.43], [-2.65, 2.68, 25.65], [-4.04, 3.09, 27.12], [-4.22, 0.16, 27.2], [-10.36, 5.48, 7.42], [-8.36, 0.31, 7.77], [-10.78, 3.37, 7.79], [-8.65, 2.6, 7.75], [-7.27, 4.55, 9.04], [-6.48, 1.98, 9.22], [-10.96, 0.02, 9.55], [-8.11, 2.91, 9.55], [-9.74, 3.88, 9.93], [-9.01, 1.23, 10.03], [-7.56, 3.2, 11.38], [-10.85, 2.56, 11.5], [-8.28, 5.46, 11.6], [-6.07, 0.32, 11.76], [-10.04, 4.21, 12.98], [-9.39, 1.02, 13.14], [-8.2, 2.91, 13.54], [-10.96, 0.0, 13.54], [-7.02, 4.8, 13.95], [-6.37, 1.6, 14.11], [-10.33, 5.5, 15.34], [-8.12, 0.35, 15.49], [-5.55, 3.25, 15.58], [-8.86, 2.59, 15.73], [-7.31, 4.51, 16.96], [-6.66, 1.89, 17.12], [-10.99, 0.0, 17.53], [-8.23, 2.91, 17.53], [-9.8, 3.92, 17.93], [-9.15, 1.3, 18.09], [-7.6, 3.22, 19.32], [-10.91, 2.56, 19.47], [-8.33, 5.46, 19.57], [-6.12, 0.31, 19.72], [-10.09, 4.21, 20.94], [-9.36, 0.97, 21.18], [-8.28, 2.93, 21.46], [-11.03, 0.05, 21.48], [-7.16, 4.82, 21.77], [-6.5, 1.56, 22.15], [-10.51, 5.57, 23.33], [-8.31, 0.47, 23.32], [-5.7, 3.08, 23.58], [-9.5, 2.41, 24.34], [-7.58, 4.45, 24.39], [-7.07, 1.81, 25.11], [-10.94, 0.84, 25.31], [-8.09, 3.22, 25.7], [-9.53, 3.02, 27.04], [-9.69, 0.12, 27.14], [-3.28, 1.59, 40.54], [-5.98, 3.02, 40.53], [-5.98, 0.16, 40.53], [-3.25, 4.49, 40.58], [-5.09, 1.59, 39.38], [-2.31, 3.04, 39.45], [-2.31, 0.14, 39.45], [-5.07, 4.49, 39.42], [-1.38, 1.59, 38.28], [-1.48, 4.5, 38.2], [-4.11, 0.11, 38.23], [-4.11, 3.07, 38.22], [-3.25, 4.49, 36.94], [-5.05, 4.51, 35.68], [-2.4, 3.06, 35.65], [-2.41, 0.12, 35.65], [-5.14, 1.6, 35.63], [-1.44, 1.59, 34.47], [-4.2, 0.14, 34.47], [-4.2, 3.04, 34.47], [-1.44, 4.5, 34.47], [-3.26, 4.49, 33.31], [-3.34, 1.59, 33.26], [-6.0, 3.03, 33.3], [-5.99, 0.16, 33.3], [-5.14, 1.59, 32.01], [-6.89, 1.58, 30.72], [-4.29, 0.16, 30.73], [-4.28, 3.04, 30.74], [-1.44, 1.59, 30.66], [-3.29, 4.53, 29.58], [-6.04, 3.05, 29.54], [-6.07, 0.15, 29.49], [-3.29, 1.59, 29.58], [-5.01, 1.62, 28.37], [-5.2, 4.51, 28.28], [-2.44, 3.04, 28.44], [-2.5, 0.2, 28.3], [-1.5, 1.82, 26.96], [-8.8, 4.5, 40.54], [-0.46, 0.12, 40.53], [-0.46, 3.06, 40.53], [-8.77, 1.59, 40.58], [-10.61, 4.49, 39.38], [-7.83, 0.13, 39.45], [-7.83, 3.04, 39.45], [-10.59, 1.59, 39.42], [-6.9, 4.5, 38.28], [-7.0, 1.59, 38.2], [-9.63, 3.02, 38.23], [-9.63, 0.17, 38.22], [-8.77, 1.59, 36.94], [-10.57, 1.6, 35.68], [-7.91, 0.15, 35.65], [-7.92, 3.02, 35.65], [-10.66, 4.5, 35.63], [-6.96, 4.5, 34.47], [-9.72, 3.04, 34.47], [-9.72, 0.14, 34.47], [-6.96, 1.59, 34.47], [-8.77, 1.59, 33.31], [-8.86, 4.49, 33.26], [-0.48, 0.13, 33.3], [-0.47, 3.07, 33.3], [-10.66, 4.5, 32.0], [-1.36, 4.52, 30.7], [-9.8, 3.06, 30.73], [-9.8, 0.13, 30.72], [-6.97, 4.52, 30.68], [-8.81, 1.57, 29.57], [-0.54, 0.14, 29.45], [-0.52, 3.06, 29.51], [-8.82, 4.51, 29.57], [-10.51, 4.51, 28.34], [-10.68, 1.6, 28.3], [-7.99, 0.08, 28.32], [-7.92, 3.05, 28.45], [-6.96, 4.24, 26.98]], "relaxed_positions_A": [[-4.85, 5.48, 7.42], [-2.84, 0.31, 7.77], [-5.27, 3.37, 7.79], [-3.13, 2.6, 7.75], [-1.75, 4.55, 9.04], [-0.96, 1.98, 9.22], [-5.44, 0.02, 9.55], [-2.59, 2.91, 9.55], [-4.22, 3.88, 9.93], [-3.49, 1.23, 10.03], [-2.04, 3.2, 11.38], [-5.34, 2.56, 11.5], [-2.76, 5.46, 11.6], [-0.55, 0.32, 11.76], [-4.52, 4.21, 12.98], [-3.87, 1.02, 13.14], [-2.69, 2.91, 13.54], [-5.44, 0.0, 13.54], [-1.5, 4.8, 13.95], [-0.85, 1.6, 14.11], [-4.82, 5.5, 15.34], [-2.61, 0.35, 15.49], [-0.03, 3.25, 15.58], [-3.34, 2.59, 15.73], [-1.79, 4.51, 16.96], [-1.14, 1.89, 17.12], [-5.47, 0.0, 17.53], [-2.71, 2.91, 17.53], [-4.28, 3.92, 17.93], [-3.63, 1.3, 18.09], [-2.08, 3.22, 19.32], [-5.39, 2.56, 19.47], [-2.81, 5.46, 19.57], [-0.6, 0.31, 19.72], [-4.57, 4.21, 20.94], [-3.95, 1.03, 21.25], [-2.69, 2.88, 21.47], [-5.56, 5.76, 21.52], [-1.59, 4.86, 21.9], [-0.72, 1.77, 21.77], [-5.01, 5.28, 23.32], [-2.87, 0.19, 23.51], [-0.2, 3.41, 23.42], [-4.11, 1.86, 24.71], [-2.06, 4.37, 25.05], [-1.63, 1.89, 24.21], [-5.71, 0.11, 25.45], [-2.65, 2.72, 25.66], [-4.06, 3.09, 27.09], [-4.23, 0.16, 27.19], [-10.36, 5.48, 7.42], [-8.36, 0.31, 7.77], [-10.78, 3.37, 7.79], [-8.65, 2.6, 7.75], [-7.27, 4.55, 9.04], [-6.48, 1.98, 9.22], [-10.96, 0.02, 9.55], [-8.11, 2.91, 9.55], [-9.74, 3.88, 9.93], [-9.01, 1.23, 10.03], [-7.56, 3.2, 11.38], [-10.85, 2.56, 11.5], [-8.28, 5.46, 11.6], [-6.07, 0.32, 11.76], [-10.04, 4.21, 12.98], [-9.39, 1.02, 13.14], [-8.2, 2.91, 13.54], [-10.96, 0.0, 13.54], [-7.02, 4.8, 13.95], [-6.37, 1.6, 14.11], [-10.33, 5.5, 15.34], [-8.12, 0.35, 15.49], [-5.55, 3.25, 15.58], [-8.86, 2.59, 15.73], [-7.31, 4.51, 16.96], [-6.66, 1.89, 17.12], [-10.99, 0.0, 17.53], [-8.23, 2.91, 17.53], [-9.8, 3.92, 17.93], [-9.15, 1.3, 18.09], [-7.6, 3.22, 19.32], [-10.91, 2.56, 19.47], [-8.33, 5.46, 19.57], [-6.12, 0.31, 19.72], [-10.09, 4.21, 20.94], [-9.35, 0.98, 21.17], [-8.29, 2.95, 21.54], [-11.02, 0.07, 21.49], [-7.17, 4.84, 21.74], [-6.48, 1.58, 22.11], [-10.5, 5.58, 23.32], [-8.28, 0.45, 23.37], [-5.69, 3.09, 23.61], [-9.5, 2.4, 24.35], [-7.55, 4.41, 24.38], [-7.04, 1.8, 24.98], [-10.96, 0.83, 25.32], [-8.09, 3.15, 25.72], [-9.58, 3.05, 27.03], [-9.74, 0.13, 27.13], [-3.29, 1.59, 40.53], [-5.99, 3.02, 40.52], [-5.98, 0.16, 40.52], [-3.26, 4.49, 40.57], [-5.1, 1.59, 39.37], [-2.31, 3.04, 39.44], [-2.31, 0.14, 39.44], [-5.07, 4.49, 39.41], [-1.39, 1.59, 38.27], [-1.48, 4.5, 38.19], [-4.11, 0.11, 38.22], [-4.11, 3.07, 38.22], [-3.26, 4.49, 36.93], [-5.05, 4.51, 35.67], [-2.4, 3.06, 35.64], [-2.41, 0.12, 35.64], [-5.14, 1.6, 35.62], [-1.44, 1.59, 34.46], [-4.2, 0.14, 34.46], [-4.2, 3.04, 34.46], [-1.44, 4.5, 34.46], [-3.26, 4.49, 33.31], [-3.34, 1.59, 33.25], [-6.0, 3.03, 33.29], [-6.0, 0.16, 33.29], [-5.16, 1.6, 31.99], [-6.91, 1.58, 30.7], [-4.31, 0.16, 30.7], [-4.31, 3.05, 30.72], [-1.48, 1.58, 30.64], [-3.31, 4.53, 29.58], [-6.07, 3.06, 29.51], [-6.1, 0.13, 29.46], [-3.32, 1.59, 29.54], [-5.05, 1.6, 28.35], [-5.24, 4.49, 28.25], [-2.44, 3.05, 28.43], [-2.52, 0.19, 28.26], [-1.53, 1.81, 26.96], [-8.8, 4.5, 40.53], [-0.47, 0.12, 40.52], [-0.47, 3.06, 40.52], [-8.78, 1.59, 40.57], [-10.62, 4.49, 39.37], [-7.83, 0.13, 39.44], [-7.83, 3.04, 39.44], [-10.59, 1.59, 39.41], [-6.91, 4.5, 38.27], [-7.0, 1.59, 38.19], [-9.63, 3.02, 38.22], [-9.63, 0.17, 38.22], [-8.77, 1.59, 36.93], [-10.57, 1.6, 35.67], [-7.92, 0.15, 35.64], [-7.93, 3.02, 35.64], [-10.66, 4.5, 35.62], [-6.96, 4.5, 34.46], [-9.72, 3.04, 34.46], [-9.72, 0.14, 34.46], [-6.96, 1.59, 34.46], [-8.78, 1.59, 33.31], [-8.86, 4.49, 33.25], [-0.49, 0.13, 33.29], [-0.48, 3.07, 33.29], [-10.67, 4.5, 31.98], [-1.39, 4.51, 30.68], [-9.82, 3.06, 30.71], [-9.82, 0.12, 30.7], [-7.01, 4.52, 30.65], [-8.83, 1.57, 29.56], [-0.57, 0.15, 29.44], [-0.54, 3.04, 29.49], [-8.84, 4.51, 29.52], [-10.54, 4.5, 28.31], [-10.7, 1.59, 28.3], [-8.01, 0.1, 28.25], [-7.91, 3.04, 28.42], [-7.03, 4.3, 26.99]], "largest_force_eV_per_A": 0.054}, "notes_on_the_results": {"warnings": ["The Fermi level has reached r²SCAN's own conduction band, whose carriers hold it back, so the barriers are less sure. The edges are read just behind the relaxed atoms.", "The joined cell has rearranged, moving an atom of O in Ca₃WO₆ by 1.7 Å, and another search could end elsewhere.", "The crystals have begun to react or mix, and the values include that. These atoms have lost at least half of their shortest bonds to their own crystal, and are bonded to the other: 2 O of Ca₃WO₆ (from W to Ti)."]}, "run_times": ["structure search with the learned potential PET-MAD and D3 (178 atoms): 528 s on 16 vCPUs (AMD EPYC).", "r²SCAN+rVV10 potentials and edges of a bulk crystal in our DFT code (20 atoms): 10 s on 16 vCPUs (Intel Xeon).", "HSE06 band edges of a bulk crystal in our DFT code (20 atoms): 14 s on 60 vCPUs (Intel Xeon).", "r²SCAN+rVV10 relaxation of a slab in our DFT code, 7 runs (78 to 178 atoms): 75 to 1,366 s each on 16 vCPUs (AMD EPYC, Intel Xeon).", "r²SCAN+rVV10 single point of a slab in our DFT code, 3 runs (178 atoms): 299 to 374 s each on 60 vCPUs (AMD EPYC, Intel Xeon).", "r²SCAN+rVV10 single point of a slab in our DFT code, 4 runs (78 to 100 atoms): 121 to 183 s each on 16 vCPUs (AMD EPYC, Intel Xeon)."]}